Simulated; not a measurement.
{"formula": "PoCl3F", "space_group": "C2/m", "property": "band gap", "method": {"name": "HSE06, without phonons or spin–orbit coupling, but for the values that name the coupling", "program": "dft", "known_error": "We have no test against measurement on compounds of Po or At, and in our tests on 56 of Tl, Pb or Bi, HSE06 without spin–orbit coupling missed the measured gap by 0.5 eV on average, and was usually too wide."}, "notes": ["HSE06's band edges were sought on its k-mesh, at points where the ground state's bands lie at or near their edges, and where its own levels pointed to a narrower gap. So a place that symmetry doesn't fix is usually taken from those bands, and is only rough.", "The change that spin–orbit coupling makes to the gap is from HSE06 made self-consistent with it.", "In our tests on 16 gaps under 4 eV, HSE06 with the coupling was 0.2 eV narrower than measured on average, and it can be 1 eV narrower in an ionic crystal.", "Coordinates of k are in the reciprocal axes of the conventional cell.", "The remaining notes are on the crystal's structure and ground state.", "Nearly all the compounds of Po from which the hull is built are copies of like elements' compounds, so a missing competing phase is likelier than usual."], "structure": {"cell": {"a": 9.766, "b": 8.22, "c": 7.436, "beta": 115.52}, "sites": [["Po", "4i", 0.1687, 0, 0.4324], ["Cl", "4i", 0.2151, 0, 0.1376], ["Cl", "8j", 0.0821, 0.3075, 0.329], ["F", "4i", 0.078, 0, 0.6906]], "relaxed_in": "r²SCAN+rVV10", "starting_structure": "a guess, made by putting other elements into another crystal's structure, with its cell estimated from like compounds, by learned potentials and a fit to DFT's volumes"}, "values": {"band_gap_eV": 3.95, "gap_type": "indirect, but nearly direct", "valence_top_at": "near k = (0.17, 0, −0.42)", "conduction_bottom_at": "zone-boundary point k = (0, 0, 0.5)", "least_direct_gap_eV": 3.96, "least_direct_gap_at": "zone-boundary point k = (0, 0, 0.5)", "band_gap_with_spin_orbit_eV": 3.24, "least_direct_gap_with_spin_orbit_eV": 3.26}, "ground_state": {"method": "r²SCAN+rVV10", "program": "dft", "energy_above_hull_meV_per_atom": 71, "band_gap_eV": 3.17, "band_gap_with_spin_orbit_eV": 2.5, "magnetic_order": "none"}, "notes_on_the_results": {"notes": ["At their nearest, the two edges' k-points lie 0.17 Å⁻¹ apart."]}, "run_times": {"this_property": ["HSE06 single point with band energies, 2 runs (10 atoms): 17 s (12 k-points, bands at 3 k-points) and 23 s (18 k-points, bands at 5 k-points) on 16 vCPUs (Intel Xeon).", "HSE06+SOC single point with band energies (10 atoms, 12 k-points, bands at 3 k-points): 2.7 min on 16 vCPUs (Intel Xeon).", "Together these used 53 vCPU-minutes."]}}